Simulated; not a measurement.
{"title": "A molecule parts over two of the surface's atoms (the etchant: HBr; the proton's relay: none; the surface: bare In₀.₅Ga₀.₅As(110); the earlier steps: 2 × HBr on one In; the atoms to which its halves are drawn: In and As)", "sort": "a molecule parts over two of the surface's atoms", "series": [{"series": "A molecule parts over two of the surface's atoms (the etchant: HBr; the proton's relay: none; the earlier steps: 2 × HBr on one cation; the atoms to which its halves are drawn: a cation and As)", "what_changes": "the surface and its site", "here": "bare In₀.₅Ga₀.₅As(110); In and As"}, {"series": "A molecule parts over two of the surface's atoms (the etchant: HBr; the proton's relay: none; the surface: bare In₀.₅Ga₀.₅As(110); the atoms to which its halves are drawn: In and As; the earlier steps' gas: HBr)", "what_changes": "the number of earlier steps on that atom", "here": "2"}, {"series": "A molecule parts over two of the surface's atoms (the etchant: HX; the proton's relay: none; the surface: bare In₀.₅Ga₀.₅As(110); the earlier steps: 2 × HX on one In; the atoms to which its halves are drawn: In and As)", "what_changes": "the halogen X", "here": "Br"}], "method": "The structures were to be converged with r²SCAN+rVV10 on a slab, in VASP 6.6.1, after any search for them with a learned potential.", "no_result": "The step wasn't searched, since the product of the earlier step *InBr + *As + HBr(g) → *InBr–Br + *As–H rearranged as it relaxed. ", "run_times": ["search for the lowest product with the learned potential PET-MAD and D3(BJ), 3 runs (62 to 64 atoms): 97 to 164 s each on 16 vCPUs (AMD EPYC).", "r²SCAN+rVV10 relaxation in VASP, with the learned potential PET-MAD choosing the steps, 6 runs (60 to 64 atoms): 520 to 2,082 s each on 32 vCPUs (AMD EPYC, Intel Xeon).", "r²SCAN+rVV10 single point in VASP, after a rough start in RPBE, 6 runs (60 to 64 atoms): 1,142 to 2,042 s each on 32 vCPUs (AMD EPYC).", "r²SCAN+rVV10 relaxation of a molecule in VASP, with the learned potential PET-MAD choosing the steps (2 atoms): 61 s on 8 vCPUs (AMD EPYC).", "r²SCAN+rVV10 single point of a molecule in VASP, after a rough start in RPBE (2 atoms): 95 s on 8 vCPUs (AMD EPYC)."]}